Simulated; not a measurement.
{"series": "Wet etching by OH⁻, with 3 further water molecules: GeH–GeH₃, with SiH₃ or GeH₃ on the centre", "what_changes": "the number of GeH₃ groups on the centre", "about": "These values are gathered from the members' own records, and the series may have further members that aren't given here. A pair of members is compared in the methods that have both. The methods disagree on it if two put it in opposite orders, each by more than any stated margin, and it's otherwise too close to tell if one is within that margin. Signs are counted likewise. A percentage is null where the mean size is within the margin. Agreement between methods doesn't show that they're right.", "quantities": [{"quantity": "the free-energy barrier at 25 °C, in kJ/mol, as the largest rise from the separate reactants, their complex or an intermediate", "methods_and_checks": ["Each cluster is a free molecule, whose name gives the bond that breaks after a dash, or as atoms 1 and 2 of its SMILES, and one step's rate isn't a film's etch rate. The functionals' values are def2-TZVPD single points by PySCF 2.15.1, in SMD water unless another continuum is named, on B3LYP-D4's structures, which a learned potential proposed, and with B3LYP-D4's vibrations. Any CCSD(T) is Psi4 1.11's DLPNO, with MP2's correction to the basis limit and ωB97M-V's solvation. The separate reactants are the cluster alone, and the etchant with its waters, each at 1 mol/L but for water, which is pure. Every method's barrier is along the path whose top is the lowest found by ωB97M-V, though it may start from a minimum beside that path, and every method's highest free energy is on that same path, which needn't be the lowest by the other methods. These calculations missed their check against measurements. ωB97M-V's barriers are 13 kJ/mol (17%) off on average for molecules in water, and order 49 of 53 clearly different pairs rightly, but its differences are about as far off as the measured ones are large. Against films' etch rates it's 27 kJ/mol (30%) off for Si, Ge and their compounds, and 44 (54%) too low for metals' oxides. It orders only 24 of 35 clear pairs of films rightly, and wrongly makes nitride faster than silica in dilute HF, and Ge slower than Si in H₂O₂.", "Water's own path also runs in such a bath, so a barrier above water's doesn't mean that this etchant slows the step."], "members": [{"member": "GeH(SiH₃)₂–GeH₃", "note": "Direct.", "ωB97M-V": 117.6, "PBE0-D3(BJ)": 114.5, "r²SCAN-D4": 101.5, "LC-ωPBE-D3(BJ)": 127.3, "ωB97M-V in C-PCM": 105.9}, {"member": "GeH(GeH₃)(SiH₃)–GeH₃", "note": "Direct.", "ωB97M-V": 115.7, "PBE0-D3(BJ)": 112.8, "r²SCAN-D4": 99.9, "LC-ωPBE-D3(BJ)": 125.1, "ωB97M-V in C-PCM": 107.1}, {"member": "GeH(GeH₃)₂–GeH₃", "note": "Direct.", "ωB97M-V": 115.6, "PBE0-D3(BJ)": 113.0, "r²SCAN-D4": 99.8, "LC-ωPBE-D3(BJ)": 125.1, "ωB97M-V in C-PCM": 106.5}], "agreement": {"margin": 4.0, "all methods": {"on_each_member's_sign": {"agree": 3, "disagree": 0}, "on_each_pair's_order": {"agree": 0, "disagree": 0, "too_close_to_tell": 3}}, "PBE0-D3(BJ) against ωB97M-V": {"on_each_member's_sign": {"agree": 3, "disagree": 0}, "on_each_pair's_order": {"agree": 0, "disagree": 0, "too_close_to_tell": 3}, "mean_difference": -2.87, "mean_absolute_difference_as_percent_of_the_mean_size": 2.5, "mean_absolute_difference_in_changes_between_members_as_percent_of_their_mean_size": null}, "r²SCAN-D4 against ωB97M-V": {"on_each_member's_sign": {"agree": 3, "disagree": 0}, "on_each_pair's_order": {"agree": 0, "disagree": 0, "too_close_to_tell": 3}, "mean_difference": -15.9, "mean_absolute_difference_as_percent_of_the_mean_size": 13.7, "mean_absolute_difference_in_changes_between_members_as_percent_of_their_mean_size": null}, "LC-ωPBE-D3(BJ) against ωB97M-V": {"on_each_member's_sign": {"agree": 3, "disagree": 0}, "on_each_pair's_order": {"agree": 0, "disagree": 0, "too_close_to_tell": 3}, "mean_difference": 9.53, "mean_absolute_difference_as_percent_of_the_mean_size": 8.2, "mean_absolute_difference_in_changes_between_members_as_percent_of_their_mean_size": null}, "ωB97M-V in C-PCM against ωB97M-V": {"on_each_member's_sign": {"agree": 3, "disagree": 0}, "on_each_pair's_order": {"agree": 0, "disagree": 0, "too_close_to_tell": 3}, "mean_difference": -9.8, "mean_absolute_difference_as_percent_of_the_mean_size": 8.4, "mean_absolute_difference_in_changes_between_members_as_percent_of_their_mean_size": null}}}, {"quantity": "the path's highest free energy above the separate reactants at 25 °C, in kJ/mol", "methods_and_checks": ["Each cluster is a free molecule, whose name gives the bond that breaks after a dash, or as atoms 1 and 2 of its SMILES, and one step's rate isn't a film's etch rate. The functionals' values are def2-TZVPD single points by PySCF 2.15.1, in SMD water unless another continuum is named, on B3LYP-D4's structures, which a learned potential proposed, and with B3LYP-D4's vibrations. Any CCSD(T) is Psi4 1.11's DLPNO, with MP2's correction to the basis limit and ωB97M-V's solvation. The separate reactants are the cluster alone, and the etchant with its waters, each at 1 mol/L but for water, which is pure. Every method's barrier is along the path whose top is the lowest found by ωB97M-V, though it may start from a minimum beside that path, and every method's highest free energy is on that same path, which needn't be the lowest by the other methods. These calculations missed their check against measurements. ωB97M-V's barriers are 13 kJ/mol (17%) off on average for molecules in water, and order 49 of 53 clearly different pairs rightly, but its differences are about as far off as the measured ones are large. Against films' etch rates it's 27 kJ/mol (30%) off for Si, Ge and their compounds, and 44 (54%) too low for metals' oxides. It orders only 24 of 35 clear pairs of films rightly, and wrongly makes nitride faster than silica in dilute HF, and Ge slower than Si in H₂O₂.", "Water's own path also runs in such a bath, so a barrier above water's doesn't mean that this etchant slows the step."], "members": [{"member": "GeH(SiH₃)₂–GeH₃", "ωB97M-V": 117.6, "PBE0-D3(BJ)": 114.5, "r²SCAN-D4": 101.5, "LC-ωPBE-D3(BJ)": 127.3, "ωB97M-V in C-PCM": 105.9}, {"member": "GeH(GeH₃)(SiH₃)–GeH₃", "ωB97M-V": 115.7, "PBE0-D3(BJ)": 112.8, "r²SCAN-D4": 99.9, "LC-ωPBE-D3(BJ)": 125.1, "ωB97M-V in C-PCM": 107.1}, {"member": "GeH(GeH₃)₂–GeH₃", "ωB97M-V": 115.6, "PBE0-D3(BJ)": 113.0, "r²SCAN-D4": 99.8, "LC-ωPBE-D3(BJ)": 125.1, "ωB97M-V in C-PCM": 106.5}], "agreement": {"margin": 4.0, "all methods": {"on_each_member's_sign": {"agree": 3, "disagree": 0}, "on_each_pair's_order": {"agree": 0, "disagree": 0, "too_close_to_tell": 3}}, "PBE0-D3(BJ) against ωB97M-V": {"on_each_member's_sign": {"agree": 3, "disagree": 0}, "on_each_pair's_order": {"agree": 0, "disagree": 0, "too_close_to_tell": 3}, "mean_difference": -2.87, "mean_absolute_difference_as_percent_of_the_mean_size": 2.5, "mean_absolute_difference_in_changes_between_members_as_percent_of_their_mean_size": null}, "r²SCAN-D4 against ωB97M-V": {"on_each_member's_sign": {"agree": 3, "disagree": 0}, "on_each_pair's_order": {"agree": 0, "disagree": 0, "too_close_to_tell": 3}, "mean_difference": -15.9, "mean_absolute_difference_as_percent_of_the_mean_size": 13.7, "mean_absolute_difference_in_changes_between_members_as_percent_of_their_mean_size": null}, "LC-ωPBE-D3(BJ) against ωB97M-V": {"on_each_member's_sign": {"agree": 3, "disagree": 0}, "on_each_pair's_order": {"agree": 0, "disagree": 0, "too_close_to_tell": 3}, "mean_difference": 9.53, "mean_absolute_difference_as_percent_of_the_mean_size": 8.2, "mean_absolute_difference_in_changes_between_members_as_percent_of_their_mean_size": null}, "ωB97M-V in C-PCM against ωB97M-V": {"on_each_member's_sign": {"agree": 3, "disagree": 0}, "on_each_pair's_order": {"agree": 0, "disagree": 0, "too_close_to_tell": 3}, "mean_difference": -9.8, "mean_absolute_difference_as_percent_of_the_mean_size": 8.4, "mean_absolute_difference_in_changes_between_members_as_percent_of_their_mean_size": null}}}]}